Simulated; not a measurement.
{"formula": "HfPd4Au3", "space_group": "P4/mmm", "property": "Bader charges", "method": {"name": "r²SCAN, with Bader's analysis of the density", "program": "our DFT code", "known_error": "In our tests on over 100 crystals, our DFT code's and VASP's mean charges of an element differed by 0.01 e in the median, and by about 0.3 e at most, in perchlorates, where our DFT code's match a calculation with all the electrons."}, "notes": ["Sites are numbered by element in the order of the structure's list, and are given only where an element's atoms differ by 0.05 e or more.", "A Bader charge is not an oxidation state: in a salt it's usually smaller, and in an alloy it also counts how the atoms share the space.", "Our own script averages the atoms' charges, and gives any maximum of the density on a bond between two like atoms of a non-metal or metalloid to those atoms.", "Electrons between the atoms, as in an electride, count as an atom's unless the density has a maximum there.", "The values leave out spin–orbit coupling."], "structure": {"cell": {"a": 4.101, "c": 7.772}, "sites": [["Hf", "1a", 0, 0, 0], ["Pd", "4i", 0, 0.5, 0.243], ["Au", "1b", 0, 0, 0.5], ["Au", "1c", 0.5, 0.5, 0], ["Au", "1d", 0.5, 0.5, 0.5]], "relaxed_in": "r²SCAN", "starting_structure": "a guess, made by putting other elements into another crystal's structure, and relaxing or resizing it with learned potentials"}, "values": {"mean_charges_e": {"Hf": 1.9, "Pd": -0.24, "Au": -0.31}, "charges_of_unlike_sites_e": {"Au1": -0.17, "Au2": -0.62, "Au3": -0.14}, "mean_basin_volumes_Å3": {"Hf": 12.2, "Pd": 16.1, "Au": 18.1}}, "ground_state": {"method": "r²SCAN", "program": "our DFT code", "energy_above_hull_meV_per_atom": 0, "magnetic_order": "none"}, "run_times": {"this_property": ["Our DFT code, r²SCAN single point with Bader charges (8 atoms, 648 k-points): 19 s on 4 vCPUs (AMD EPYC)."]}}